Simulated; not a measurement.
{"material": "amorphous Si₇₈Y₂₂ oxide", "family": "silicate, aluminate and oxynitride glasses", "design": {"Al": 0, "Mg": 0, "Sr": 0, "La": 0, "Y": 22, "Sc": 0, "Ta": 0, "Ti": 0, "nitrogen": 0}, "nominal_atomic_percent": {"Si": 26.99, "Y": 7.61, "O": 65.4}, "method": "One small cell of this glass, which a learned potential quenched from the melt. r²SCAN in the DFT code relaxed the atoms without spin, in a cell whose volume the potential had set, and HSE06 was run on the result. A gap lies between a cell's highest filled and lowest empty levels at Γ, so tail and defect states count. The formation energy is from the elements' crystals and O₂ and N₂ molecules, with no correction. The quench is many orders of magnitude faster than any real melt's, and the glass has no hydrogen or pores, so a deposited film may be denser or lighter. This composition may crystallise or unmix when it is really melted.", "check_against_measurements": "None of these values has been checked against measurements.", "atoms_in_the_cell": {"O": 51, "Si": 21, "Y": 6}, "shows_crystalline_order": false, "formation_energy_ev_per_atom": -3.048, "r2scan_gap_ev": 4.271, "hse06_gap_ev": 5.322, "relaxation": {"converged": true, "steps": 7, "energy_change_ev": -0.107, "largest_force_left_ev_per_angstrom": 0.033}, "structure_from_the_learned_potential": {"cubic_cell_side_angstrom": 10.462, "positions_angstrom": {"O": [[1.385, 7.78, 5.355], [9.246, 9.957, 1.054], [4.838, 2.877, 6.202], [9.649, 7.227, 4.062], [6.376, 6.209, 10.417], [5.856, 4.621, 8.408], [2.915, 4.911, 6.117], [5.427, 2.567, 10.46], [2.236, 7.956, 2.756], [1.398, 9.745, 0.973], [5.359, 9.055, 10.064], [8.921, 10.163, 8.295], [8.218, 9.755, 4.293], [0.378, 1.533, 8.791], [0.127, 0.191, 6.488], [3.576, 9.345, 8.185], [6.108, 1.082, 8.195], [1.53, 6.139, 8.139], [2.532, 1.04, 5.891], [8.862, 2.182, 7.103], [1.104, 10.013, 4.09], [0.082, 7.57, 1.449], [0.222, 1.876, 4.528], [5.272, 5.305, 5.165], [9.111, 5.966, 9.903], [5.911, 9.227, 3.378], [4.321, 1.072, 3.596], [8.647, 3.001, 3.473], [9.599, 5.252, 2.364], [7.27, 1.18, 1.263], [0.824, 3.91, 10.06], [3.344, 2.682, 1.519], [3.584, 3.602, 3.988], [9.616, 7.817, 6.929], [7.75, 4.723, 5.88], [8.088, 7.271, 1.545], [4.049, 4.773, 10.342], [5.707, 2.939, 2.586], [6.045, 9.71, 5.915], [7.63, 3.808, 1.174], [7.954, 8.115, 9.292], [2.974, 7.924, 0.088], [0.272, 5.551, 5.897], [3.871, 9.74, 1.884], [3.569, 9.209, 4.548], [7.256, 5.307, 3.401], [2.899, 2.556, 9.308], [4.472, 6.876, 8.768], [0.035, 8.474, 9.496], [1.085, 3.597, 7.42], [6.993, 7.343, 5.029]], "Si": [[4.483, 9.936, 3.372], [1.106, 0.74, 5.277], [1.57, 5.117, 6.944], [5.199, 5.617, 9.45], [10.36, 7.167, 5.568], [7.859, 6.809, 10.408], [9.806, 0.966, 7.656], [8.254, 4.309, 2.599], [10.46, 9.042, 0.616], [6.827, 5.713, 4.932], [6.528, 2.603, 1.228], [4.111, 8.372, 9.328], [1.297, 2.886, 8.941], [2.058, 8.696, 4.207], [4.169, 4.129, 5.426], [2.662, 8.812, 1.41], [4.17, 2.553, 2.935], [3.873, 3.151, 0.037], [9.402, 6.877, 2.453], [9.279, 8.533, 8.373], [6.852, 8.985, 4.742]], "Y": [[4.413, 0.326, 6.821], [9.615, 3.515, 5.478], [6.646, 3.017, 7.397], [6.931, 10.361, 9.797], [0.763, 6.02, 10.095], [8.919, 0.71, 2.931]]}}, "structure_relaxed_by_dft": {"cubic_cell_side_angstrom": 10.462, "positions_angstrom": {"O": [[1.403, 7.794, 5.332], [9.243, 9.971, 1.022], [4.885, 2.869, 6.199], [9.647, 7.193, 4.081], [6.364, 6.203, 10.432], [5.869, 4.602, 8.432], [2.964, 4.885, 6.202], [5.41, 2.553, 0.034], [2.247, 7.969, 2.735], [1.389, 9.736, 0.948], [5.382, 9.04, 10.076], [8.93, 10.15, 8.272], [8.207, 9.761, 4.248], [0.389, 1.501, 8.764], [0.141, 0.163, 6.451], [3.576, 9.337, 8.191], [6.129, 1.079, 8.237], [1.535, 6.094, 8.206], [2.515, 1.062, 5.862], [8.888, 2.157, 7.067], [1.101, 10.019, 4.052], [0.058, 7.574, 1.469], [0.175, 1.849, 4.499], [5.278, 5.305, 5.149], [9.089, 5.935, 9.942], [5.894, 9.236, 3.347], [4.345, 1.093, 3.593], [8.615, 3.038, 3.473], [9.579, 5.263, 2.333], [7.264, 1.209, 1.301], [0.815, 3.846, 10.087], [3.323, 2.713, 1.548], [3.558, 3.598, 4.032], [9.637, 7.8, 6.927], [7.774, 4.76, 5.842], [8.068, 7.306, 1.55], [4.038, 4.763, 10.336], [5.693, 2.997, 2.605], [6.051, 9.754, 5.891], [7.611, 3.822, 1.164], [7.944, 8.096, 9.268], [3.011, 7.921, 0.094], [0.324, 5.551, 5.915], [3.839, 9.796, 1.867], [3.564, 9.238, 4.529], [7.251, 5.355, 3.371], [2.898, 2.53, 9.328], [4.485, 6.867, 8.755], [0.026, 8.445, 9.503], [1.09, 3.575, 7.435], [6.986, 7.368, 5.017]], "Si": [[4.473, 9.96, 3.347], [1.105, 0.739, 5.242], [1.594, 5.093, 6.998], [5.196, 5.602, 9.454], [10.393, 7.157, 5.574], [7.845, 6.809, 10.416], [9.826, 0.935, 7.617], [8.223, 4.33, 2.582], [10.445, 9.032, 0.608], [6.822, 5.738, 4.911], [6.503, 2.624, 1.254], [4.132, 8.36, 9.319], [1.301, 2.851, 8.951], [2.068, 8.713, 4.176], [4.195, 4.125, 5.448], [2.666, 8.826, 1.386], [4.165, 2.577, 2.954], [3.863, 3.146, 0.055], [9.371, 6.888, 2.462], [9.283, 8.525, 8.374], [6.828, 9.011, 4.711]], "Y": [[4.404, 0.33, 6.836], [9.611, 3.533, 5.459], [6.664, 2.999, 7.413], [6.936, 10.358, 9.837], [0.741, 5.949, 10.162], [8.956, 0.735, 2.924]]}}, "run_times": ["a learned potential's quench at 7 K/ps in LAMMPS, 4 melts to a run, 4 runs (399 to 401 atoms): 4,939 to 5,395 s each on 4 vCPUs (AMD EPYC).", "a learned potential's quench of 6 small cells in LAMMPS (81 atoms): 328 s on 4 vCPUs (AMD EPYC).", "r²SCAN relaxation, 6 runs (78 to 81 atoms): 28 to 194 s each on 16 vCPUs (AMD EPYC, Intel Xeon).", "r²SCAN single point, 6 runs (78 to 81 atoms): 6 to 11 s each on 16 vCPUs (AMD EPYC).", "HSE06 single point, 6 runs (78 to 81 atoms): 13 to 47 s each on 16 vCPUs (AMD EPYC)."]}